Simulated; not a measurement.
{"formula": "BaPd2Bi2", "space_group": "P4/nmm", "property": "plasma frequency and Fermi velocity", "method": {"name": "r²SCAN+rVV10", "program": "The DFT code and BoltzTraP2 26.3.1", "known_error": "In our tests on 28 metals, its plasma frequencies missed the measured ones by 13% in the median and were mostly too high, most of all in the magnets Fe and FeSn, at 1.7 and 2.6 times the measured."}, "notes": ["BoltzTraP2 interpolated the bands from 1350 irreducible k-points. The sums over the Fermi surface are at 300 K, without spin–orbit coupling. The plasma frequency is Drude's, unscreened. All electrons are taken to have one mean free path λ, which isn't calculated. Correlations that make electrons heavier are left out."], "values": {"plasma_frequency_eV": 4.02, "rms_fermi_velocity_1e5_m_per_s": 5.27, "resistivity_times_mean_free_path_1e-16_ohm_m2": 18.1, "lowest_plasma_frequency_eV": 1.77, "highest_plasma_frequency_eV": 4.76, "resistivity_times_mean_free_path_along_best_axis_1e-16_ohm_m2": 13.2, "resistivity_times_mean_free_path_along_worst_axis_1e-16_ohm_m2": 71.4}, "structure": {"origin_choice": 2, "cell": {"a": 4.89, "c": 10.898}, "sites": [["Ba", "2c", 0.25, 0.25, 0.2411], ["Pd", "2a", 0.75, 0.25, 0], ["Pd", "2c", 0.25, 0.25, 0.6254], ["Bi", "2b", 0.75, 0.25, 0.5], ["Bi", "2c", 0.25, 0.25, 0.8781]], "relaxed_in": "r²SCAN+rVV10", "starting_structure": "a guess, made by putting other elements into another crystal's structure, and relaxing or resizing it with learned potentials"}, "ground_state": {"method": "r²SCAN+rVV10", "program": "dft", "energy_above_hull_meV_per_atom": 0, "magnetic_order": "none"}, "notes_on_the_results": {"notes": ["The plasma frequency is 4.76 eV in the ab plane and 1.77 along c, with a root mean square of 4.02. On their own k-mesh, these sums have 0.58 states per eV and atom at the Fermi level.", "The resistivity times λ is 13.2 × 10⁻¹⁶ Ω m² in the ab plane and 71.4 along c, with a harmonic mean of 18.1."]}, "run_times": {"this_property": ["r²SCAN+rVV10 single point with band energies, 10 runs (10 atoms, 192 k-points): from 8 s (bands at 40 k-points) to 38 s (bands at 320 k-points) on 16 vCPUs, summing to 3.8 min.", "BoltzTraP2, band interpolation and Boltzmann transport, 5 runs (10 atoms, 5 bands): from 3 s (40 irreducible k-points) to 14 s (1,350 irreducible k-points) on 4 vCPUs (Intel Xeon), summing to 31 s.", "Together these used 63 vCPU-minutes."]}}